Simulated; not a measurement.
{"reaction": "SnCl2 + SiF2 → Sn(SiClF2)Cl", "what": "Insertion in the gas: SiF2 inserts into the Sn–Cl bond.", "about": "One reaction of two uncharged molecules in the gas. The first is a precursor for atomic layer or chemical vapour deposition, a fragment of one or the product of its earlier exchanges, and the other a co-reactant, etchant, by-product or radical that it may meet. Such reactions run where doses overlap, and are only analogues of those on a surface. The reaction was listed by rule, so the same pair may react faster in another way, and its molecules may never have been made. Each is taken as a monomer, though some, such as BH3 and many of Al's, dimerise. Formulas show which atoms are joined, and no multiple bonds.", "method": {"program": "PySCF 2.15.1, in Gaussian basis sets with density fitting. Elements beyond Kr have scalar-relativistic core potentials, and lighter ones no relativity.", "search": "The learned potential OrbMol-v2 searched each molecule's shapes, conformers and spins. It sought the path from random guesses with the bonds half made, and by drawing the free molecules together, and followed each saddle down on both sides. Isomers of one complex are taken to interconvert freely.", "structures": "The lowest few forms of each molecule and the lowest path's saddles were relaxed in ωB97X-D3(BJ), in def2-TZVP with def2-SVP on C and H. So were that path's intermediates, and the reactants' complex and the deepest one where the potential binds them by over 34 kJ/mol, in one whole spin. That functional also gave the harmonic vibrations (by finite differences), the dipoles, the Mayer bond orders and the Hirshfeld charges, whose free atoms are spherical, spin-restricted Hartree–Fock ones.", "energies": "Single points on those structures in def2-TZVPD, with no counterpoise correction. ωB97M-V is the main method, and each molecule has the spin that is lowest in it. Open shells are unrestricted, and so is a singlet saddle, pair's complex or molecule with a partly filled d shell, where ωB97X-D3(BJ) finds that lower. Those states were tested for stability only in that functional, from which the others start. The d⁰ molecules of Cr, Ru and Os were tested too, unless a doubt says otherwise, but are taken as open shells only where all four functionals prefer that by 8 kJ/mol or more, since exact exchange favours it. Other singlet molecules are restricted and untested. r²SCAN has no exact exchange, and usually puts barriers too low. Spin–orbit coupling is left out, but for the levels of free O, OH and halogen atoms, which are from separate first-order PBE0 runs in our DFT code.", "CCSD(T)": "On restricted Hartree–Fock orbitals with a frozen core, in def2-TZVPP, plus MP2's change on going to def2-QZVPP. It isn't extrapolated to a complete basis. Transition metals' outer s and p shells, and the d shells of Ga to Br and In to I, are correlated in these valence bases with no counterpoise correction, which overbinds their saddles and complexes (by up to 26 kJ/mol, or 39%, in a few tests in MP2).", "thermal_terms": "Ideal gases at 1 bar, of rigid rotors with unscaled harmonic vibrations, each in one conformer. The entropy of modes under about 100 cm⁻¹ is damped by Grimme's formula. All the methods share these terms.", "rates": "Transition-state theory from the free reactants over each saddle, with Eckart's tunnelling. That is in series with their meeting, as hard spheres 5 Å across, and with the products' parting, by detailed balance with such a meeting (or for a single product, with its falling apart at kT/h). They're forward rates, in the limit of high pressure, with any complex in a steady state. An error of 10 kJ/mol changes one eightfold at 300 °C. The shared entropies' error can be tenfold too, and isn't in the spread."}, "known_errors": ["Against measurements on small molecules, ωB97M-V missed three of our five marks. Its reaction enthalpies are off by 7 kJ/mol on average (8%) in 27 cases with no transition metal, which passed, and by 20 (24%) in 14 with one, which missed. Its 16 rates of abstraction are off threefold on average, which passed. Its 12 other rates are off twentyfold, and their changes between like cases by 106%, which missed. The worst are its only two of transition metals: Ti(NMe2)4 with NH3 is ten million times too slow, for no known reason, and Fe(CO)4 with H2, which changes spin, 20,000 times too fast. Its 20 activation energies are off by 7 kJ/mol (42%), which missed. In that order CCSD(T), which lacks that Ti case, is off by 6%, 16%, elevenfold, eightfold and 21%. Four more cases have no calculated rate. Nearly all the rates are of silanes and germanes, and none is of Mo, W, Ru, Rh or Ir, nor of an exchange between centres, a silylation, an addition to an oxo or a transfer of O.", "In 47 random cases with a rate, most of them small, a separate search from other random starts gave one over ten times higher in 1 (2%), by 300,000 times, and over ten times lower in 2.", "DFT refines only the potential's lowest saddle for a stage, unless that fails. "], "molecules": {"SnCl2": {"spin": "singlet", "reacting_bonds": ["Sn–Cl 2.35 Å, order 1.01"], "charges_e": ["Sn +0.49"], "dipole_D": 3.31, "symmetry_number": 2}, "SiF2": {"spin": "singlet", "dipole_D": 1.09, "symmetry_number": 2}, "Sn(SiClF2)Cl": {"spin": "singlet", "reacting_bonds": ["Sn–Si 2.62 Å, order 0.93", "Si–Cl 2.05 Å, order 1.16"], "charges_e": ["Sn +0.38", "Si +0.33"], "dipole_D": 3.46, "symmetry_number": 1}}, "the_parted_bond_in_the_product": "Sn–Cl 3.71 Å, order 0.06", "reaction_enthalpy_at_298_K_kJ_mol": {"ωB97M-V": -82.6, "PW6B95-D3(BJ)": -92.0, "PBE0-D3(BJ)": -107.6, "r²SCAN-D4": -109.4, "CCSD(T)": -92.3, "range": "26.8 kJ/mol, 28% of their mean size", "signs": "agree"}, "of_which_zero_point_kJ_mol": 7.3, "reaction_entropy_at_298_K_J_mol_K": -155.1, "ωB97M-V_reaction_free_energy_at_1_bar_kJ_mol": {"100 °C": -23.9, "200 °C": -7.3, "300 °C": 9.2, "400 °C": 25.7}, "paths": [{"whole_spin": "singlet", "tries": 64, "path": "The lowest found. A lower one may exist.", "stages": [{"no_barrier": "On the potential the free reactants can fall together into the product with no barrier. ωB97X-D3(BJ) single points at 24 places on that approach, from +0 to -128 kJ/mol over those molecules in their lowest spins, show none over 4 kJ/mol, though one between two of them wouldn't show, and that functional and basis tend to bind more than ωB97M-V does."}], "lowest_complexes_found": [{"what": "the reactants' complex", "enthalpy_over_the_free_reactants_at_298_K_kJ_mol": {"ωB97M-V": -47.0, "PW6B95-D3(BJ)": -48.7, "PBE0-D3(BJ)": -48.2, "r²SCAN-D4": -52.1, "range": "5.1 kJ/mol, 10% of their mean size", "signs": "agree"}, "entropy_at_298_K_J_mol_K": -154.9, "parting": ["Sn–Cl 2.52 Å, order 0.60"], "forming": ["Sn–Si 3.31 Å, order 0.04", "Si–Cl 2.46 Å, order 0.54"], "other_bonds_between_the_two": ["Sn–F 2.30 Å, order 0.24"], "charge_on_the_first_reactants_atoms_e": 0.1}]}], "rates": {"no_saddle": "The methods enter only by the reaction's free energy, so their agreement says nothing of the rate's error.", "°C": [100, 200, 300, 400], "log10_rate_constant_cm3_per_molecule_and_s": {"hard spheres": [-9.5, -9.4, -9.4, -9.4]}, "ωB97M-V_log10_chance_per_collision": [0.0, 0.0, 0.0, 0.0], "ωB97M-V_limited_at_300_°C_by": "the reactants' meeting, so this is only a ceiling, and the need to line up can make the real rate far lower"}, "doubts": ["A single product has to lose its energy in collisions, so at a reactor's low pressure the rate can be far lower, or the product may fall apart in another way."], "run_times": ["search over shapes, conformers and spins, with the learned potential OrbMol-v2, 3 runs (3 to 6 atoms): 10 to 21 s each on 4 vCPUs (AMD EPYC, Intel Xeon).", "ωB97X-D3(BJ) relaxations and vibrations, and single points in four functionals, in PySCF, 2 runs (3 atoms): 40 to 57 s each on 4 vCPUs (AMD EPYC).", "ωB97X-D3(BJ) relaxations and vibrations, and single points in four functionals, in PySCF (6 atoms): 551 s on 8 vCPUs (Intel Xeon).", "search for a reaction's path, with the learned potential OrbMol-v2 (6 atoms): 90 s on 16 vCPUs (Intel Xeon).", "ωB97X-D3(BJ) single points along a path, in PySCF (6 atoms): 143 s on 8 vCPUs (AMD EPYC).", "ωB97X-D3(BJ) relaxation of a complex, its vibrations, and single points in four functionals, in PySCF (6 atoms): 304 s on 8 vCPUs (AMD EPYC).", "CCSD(T) in a triple-zeta basis, and MP2 in that and a quadruple-zeta one, in PySCF, 2 runs (3 atoms): 43 to 56 s each on 4 vCPUs (AMD EPYC).", "CCSD(T) in a triple-zeta basis, and MP2 in that and a quadruple-zeta one, in PySCF (6 atoms): 303 s on 8 vCPUs (AMD EPYC)."]}